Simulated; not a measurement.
{"formula": "Ra2ZnIrO6", "space_group": "Fm-3m", "property": "magnetic ground state among collinear orders", "method": {"name": "r²SCAN", "program": "dft", "known_error": "On insulators without a U in our tests, it told rightly whether a magnet has a net moment or is an antiferromagnet in 124 of 135, missed measured ordered moments by 0.4 μB on average, and gave an order to 9 of 22 that really have none."}, "notes": ["The moments are spins alone, and a site's is that within a sphere whose radius is about 0.4 of its atom's shortest bond. That holds only a third to three quarters of a 4d or 5d ion's spin.", "The values with spin–orbit coupling rest on a further run, with no atom moved and the spins started along c. All the others leave it out.", "Nearly all the compounds of Ra from which the hull is built are copies of like elements' compounds, so a missing competing phase is likelier than usual.", "With spin–orbit coupling a gap in r²SCAN is usually too narrow, so it needn't be nearer the real one than the gap without.", "The magnetic orders were compared without spin–orbit coupling, which is strong on Ir, and can change which is lowest."], "caution": "Some of these results are doubtful; see the notes after them.", "structure": {"cell": {"a": 8.215}, "sites": [["Ra", "8c", 0.25, 0.25, 0.25], ["Zn", "4a", 0, 0, 0], ["Ir", "4b", 0.5, 0.5, 0.5], ["O", "24e", 0.2621, 0, 0]], "relaxed_in": "r²SCAN", "starting_structure": "a guess, made by putting other elements into another crystal's structure, with its cell estimated from like compounds, by learned potentials and a fit to DFT's volumes"}, "values": {"magnetic_order": "antiferromagnetic", "kind_of_order_is_decided_in_this_method": true, "net_moment_μB_per_formula_unit": 0.0, "site_moments_μB": {"Ir": [1.1, -1.1], "O": [0.19, -0.19]}, "with_spin_orbit": {"sizes_of_spin_moments_μB": {"Ir": 1.04, "O": 0.18}}, "without_it_on_the_same_k_points": {"sizes_of_spin_moments_μB": {"Ir": 1.1, "O": 0.19}}, "list_of_orders": [{"order": "the ground state's order (spins opposed in 2/3 of the Ir–Ir pairs at 5.81 Å)", "energy_meV_per_magnetic_atom": -53}, {"order": "spins opposed in half of the Ir–Ir pairs at 5.81 Å", "energy_meV_per_magnetic_atom": -41}, {"order": "parallel spins", "energy_meV_per_magnetic_atom": 0}, {"order": "no moments", "energy_meV_per_magnetic_atom": 488}]}, "ground_state": {"method": "r²SCAN", "program": "dft", "energy_above_hull_meV_per_atom": 3}, "notes_on_the_results": {"notes": ["By their coarse meshes of k-points, the list's energies can be several meV off.", "Spins are opposed in 2/3 of the Ir–Ir pairs at 5.81 Å and in none at 8.21 Å. The spins form alternating (100) layers, 4.1 Å apart.", "This is the lowest state found from four collinear starts. The list's distances and energies, per Ir, are from rougher runs with fewer k-points, on the structure relaxed from parallel spins. With the full k-points, and relaxed only where that promised a gain, this state lies 53 meV per Ir below parallel spins. Relaxing this order promised next to no gain, so its structure is the one to which the parallel start relaxed. In the list, the state at +488 is a metal.", "Without a U, the gap in r²SCAN of a compound with moments on an open d shell can be several times too narrow."]}}